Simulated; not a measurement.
{"title": "Ordered monolayers of R–OH (R = octadecyl) on bare NiAl(110)", "method": "Plane-wave PAW DFT in VASP 6.6.1, at 0 K with no vibrations. rev-vdW-DF2 relaxed the structures, and r²SCAN+rVV10, optB88-vdW and BEEF-vdW are single points on those. The three vdW-DFs use VASP's recommended PAW datasets at 500 eV, and r²SCAN+rVV10 harder ones at 600 eV. The single points have real-space projectors, a dipole correction and on a metal a finer mesh of k-points than the relaxations. Smearing is Gaussian, of 0.15 eV on a metal and otherwise 0.03, and energies are extrapolated to none. At each density, rigid molecules with extended chains were packed from random starts, the learned potential PET-MAD-S with D3 relaxed and varied the best of those, and DFT relaxed the lowest few. The free molecule is the lowest of up to four conformers, with its chain extended.", "known_errors": "This kind of calculation missed our marks against measured monolayers, each of which was compared at its measured density, or else at the one with the lowest energy per molecule. For 33 layers the change of work function was off by 0.5 to 0.6 eV (69 to 87%, by the functional), mostly too negative, which is about as poor as guessing one value. Only 8 of those were measured from a clean face, and there rev-vdW-DF2 was off by 0.4 eV (56%). The tilts of 22 were off by 23° (109%), mostly too large. The thicknesses of 13 were off by 18%, and the densities of 18 by 19%, both mostly too small. The energies are unchecked. A second, harder search of 55 random layers found a packing over 0.1 eV lower for 3 of them, by up to 0.3 eV (16%). It moved their changes of work function, which depend strongly on the packing, by about 0.14 eV (12%) on average, and by up to 1.6 eV. Finer k-points moved 16 layers' energies by at most 0.02 eV (0.3% on average). The layer is a perfect crystal with at most three molecules in its cell, on a flat face. So small a cell can space the heads unevenly, which overstates a layer's crowding. A real layer has disordered chains, domains and pinholes, and may rebuild the face, as thiolates do on Cu, Ag and Au by binding adatoms. The search started from the stated form of the head, with acidic protons free to move, so another form may be lower. No barrier to forming the layer, or to its falling apart, was calculated. The energies leave out the entropy that a gas loses on binding, and any solvent, so they don't by themselves say which density forms. ", "face": {"name": "bare NiAl(110)", "made": "The slab was cut from the bulk crystal, with 4 atomic layers. The lowest 2 are held at the bulk's places. It keeps the lattice constants of r²SCAN+rVV10, and was relaxed again in each layer's own cell."}, "molecule": {"formula": "C₁₈H₃₈O", "smiles": "OCCCCCCCCCCCCCCCCCC", "R": "octadecyl"}, "equation": "R–OH → RO* + ½ H₂", "notation": "* marks what is on the face, and a negative energy is downhill from the clean face and the gas. A tilt is from the face's normal, and the thickness runs from the clean face's highest atom to each molecule's highest, both other than H, and is averaged over the cell's molecules. The change of work function is that of the vacuum level over the face, against that under the slab.", "layers": [{"molecules_per_nm²": 4.33, "area_per_molecule_Å²": 23.1, "molecules_in_the_cell": 1, "k_points": "7×10", "energy_of_the_equation_per_molecule_eV": {"rev-vdW-DF2": -2.44, "r²SCAN+rVV10": -2.43, "optB88-vdW": -3.14, "BEEF-vdW": -1.9}, "energy_per_area_in_rev-vdW-DF2_eV_per_nm²": -10.6, "change_of_work_function_eV": {"rev-vdW-DF2": -1.92, "r²SCAN+rVV10": -2.02, "optB88-vdW": -1.9, "BEEF-vdW": -1.86}, "work_function_of_the_clean_slab_eV": {"rev-vdW-DF2": 4.9, "r²SCAN+rVV10": 4.86, "optB88-vdW": 4.89, "BEEF-vdW": 4.9}, "tilt_of_each_tail_degrees": [41], "thickness_Å": 18.7, "gauche_bonds_within_the_cell's_tails": 0, "each_molecule's_bonds_to_the_face_Å": ["O–Al 1.96, O–Al 1.99"], "packings_relaxed_with_the_potential": 70, "DFT's_other_packings_above_it_eV_per_molecule": [0.07, 0.07]}, {"molecules_per_nm²": 3.46, "area_per_molecule_Å²": 28.9, "molecules_in_the_cell": 2, "k_points": "5×6", "energy_of_the_equation_per_molecule_eV": {"rev-vdW-DF2": -2.35, "r²SCAN+rVV10": -2.3, "optB88-vdW": -3.01, "BEEF-vdW": -1.96}, "energy_per_area_in_rev-vdW-DF2_eV_per_nm²": -8.1, "change_of_work_function_eV": {"rev-vdW-DF2": -1.77, "r²SCAN+rVV10": -1.87, "optB88-vdW": -1.75, "BEEF-vdW": -1.71}, "work_function_of_the_clean_slab_eV": {"rev-vdW-DF2": 4.89, "r²SCAN+rVV10": 4.86, "optB88-vdW": 4.88, "BEEF-vdW": 4.89}, "tilt_of_each_tail_degrees": [52, 51], "thickness_Å": 16.0, "gauche_bonds_within_the_cell's_tails": 0, "each_molecule's_bonds_to_the_face_Å": ["O–Al 1.96, O–Al 2.00, O–Ni 2.22", "O–Al 1.95, O–Al 1.95"], "packings_relaxed_with_the_potential": 80, "DFT's_other_packings_above_it_eV_per_molecule": [0.07, 0.09]}], "between_the_densities": {"molecules_per_nm²_with_the_lowest_energy_per_molecule": {"rev-vdW-DF2": 4.33, "r²SCAN+rVV10": 4.33, "optB88-vdW": 4.33, "BEEF-vdW": 3.46}, "one_density_is_within_0.05_eV_of_the_lowest_in_every_method": false, "energy_of_each_added_molecule_eV": {"from 3.46 to 4.33 per nm²": {"rev-vdW-DF2": -2.8, "r²SCAN+rVV10": -2.9, "optB88-vdW": -3.7, "BEEF-vdW": -1.7}}, "note": "An added molecule's energy is a small difference between two layers, which magnifies their errors several times."}, "structure_of_one_layer": {"molecules_per_nm²": 4.33, "cell_Å": [[5.715, 0.0, 0.0], [0.0, 4.041, 0.0], [0.0, 0.0, 48.0]], "atoms_Å": ["Ni 2.86 2.02 1.00 held", "Al 4.29 0.00 1.00 held", "Ni 2.86 0.00 3.02 held", "Al 4.29 2.02 3.02 held", "Ni 2.86 2.03 5.03", "Al 4.28 0.01 5.03", "Ni 2.86 0.01 6.96", "Al 4.26 2.04 7.30", "Ni 0.00 2.02 1.00 held", "Al 1.43 0.00 1.00 held", "Ni 0.00 0.00 3.02 held", "Al 1.43 2.02 3.02 held", "Ni -0.00 2.04 5.14", "Al 1.44 0.01 5.02", "Ni 0.00 0.00 6.87", "Al 1.45 2.03 7.29", "O 5.70 1.66 8.58", "C 5.63 1.19 9.95", "C 7.00 0.81 10.47", "C 6.99 0.31 11.92", "C 8.39 -0.04 12.42", "C 8.42 -0.56 13.85", "C 9.83 -0.90 14.34", "C 9.87 -1.42 15.78", "C 11.29 -1.76 16.26", "C 11.33 -2.29 17.69", "C 12.74 -2.63 18.18", "C 12.78 -3.15 19.61", "C 14.19 -3.49 20.10", "C 14.23 -4.01 21.54", "C 15.64 -4.35 22.03", "C 15.66 -4.87 23.47", "C 17.06 -5.22 23.97", "C 17.09 -5.72 25.41", "C 18.49 -6.09 25.90", "H 4.94 0.32 9.97", "H 5.18 1.99 10.56", "H 7.44 0.05 9.80", "H 7.67 1.70 10.39", "H 6.33 -0.57 12.00", "H 6.55 1.08 12.58", "H 8.83 -0.80 11.74", "H 9.04 0.85 12.33", "H 7.78 -1.46 13.94", "H 7.98 0.20 14.53", "H 10.28 -1.66 13.66", "H 10.48 -0.00 14.26", "H 9.43 -0.67 16.45", "H 9.23 -2.32 15.86", "H 11.93 -0.87 16.17", "H 11.73 -2.52 15.58", "H 10.69 -3.18 17.78", "H 10.88 -1.53 18.37", "H 13.19 -3.38 17.50", "H 13.39 -1.73 18.09", "H 12.14 -4.04 19.70", "H 12.34 -2.39 20.29", "H 14.64 -4.25 19.42", "H 14.84 -2.59 20.01", "H 13.78 -3.25 22.21", "H 13.58 -4.90 21.62", "H 16.28 -3.46 21.94", "H 16.08 -5.11 21.36", "H 15.22 -4.11 24.13", "H 15.01 -5.76 23.55", "H 17.51 -5.99 23.31", "H 17.72 -4.33 23.88", "H 16.66 -4.95 26.07", "H 16.42 -6.60 25.50", "H 18.94 -6.86 25.25", "H 18.48 -6.48 26.93", "H 19.16 -5.21 25.88"]}, "run_times": ["rev-vdW-DF2 relaxation of a molecule in VASP, with the learned potential PET-MAD-S choosing the steps, 2 runs (57 atoms): 377 to 434 s each on 32 vCPUs (AMD EPYC).", "single points of a molecule in VASP, in rev-vdW-DF2, optB88-vdW, BEEF-vdW (57 atoms): 462 s on 32 vCPUs (AMD EPYC).", "single points of a molecule in VASP, in r²SCAN+rVV10 (57 atoms): 810 s on 32 vCPUs (AMD EPYC).", "rev-vdW-DF2 relaxation of a molecule in VASP, with the learned potential PET-MAD-S choosing the steps (2 atoms): 160 s on 8 vCPUs (AMD EPYC).", "single points of a molecule in VASP, in rev-vdW-DF2, optB88-vdW, BEEF-vdW (2 atoms): 206 s on 8 vCPUs (AMD EPYC).", "single points of a molecule in VASP, in r²SCAN+rVV10 (2 atoms): 183 s on 8 vCPUs (AMD EPYC).", "search over packings with the learned potential PET-MAD-S and D3 (72 atoms): 189 s on 16 vCPUs (Intel Xeon).", "rev-vdW-DF2 relaxation in VASP, with the learned potential PET-MAD-S choosing the steps, 8 runs (72 to 152 atoms): 1,237 to 19,727 s each on 32 vCPUs (AMD EPYC, Intel Xeon).", "rev-vdW-DF2 relaxation in VASP, with the learned potential PET-MAD-S choosing the steps, 6 runs (16 to 40 atoms): 360 to 1,891 s each on 16 vCPUs (AMD EPYC).", "single points in VASP, in rev-vdW-DF2, optB88-vdW, BEEF-vdW, 4 runs (72 to 152 atoms): 953 to 4,689 s each on 32 vCPUs (AMD EPYC).", "single points in VASP, in rev-vdW-DF2, optB88-vdW, BEEF-vdW, 4 runs (16 to 40 atoms): 1,575 to 5,274 s each on 16 vCPUs (AMD EPYC).", "single points in VASP, in r²SCAN+rVV10, 4 runs (16 to 152 atoms): 2,540 to 12,679 s each on 32 vCPUs (AMD EPYC).", "single points in VASP, in rev-vdW-DF2, with spin, 2 runs (72 to 152 atoms): 461 to 2,883 s each on 32 vCPUs (AMD EPYC, Intel Xeon).", "search over packings with the learned potential PET-MAD-S and D3 (152 atoms): 584 s on 32 vCPUs (Intel Xeon)."]}